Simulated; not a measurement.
{"formula": "Gd2P3N7", "space_group": "P-42_1m", "property": "refractive index and optical absorption", "method": {"name": "r²SCAN by independent particles, moved to HSE06's gap, without excitons, local fields, phonons or spin–orbit coupling", "program": "dft", "known_error": "We have no test on magnets, and in our tests on 54 other crystals with direct gaps over 1.2 eV, it missed the refractive index measured below the gap by 3% on average."}, "notes": ["In a magnet one shift for all transitions is crude, and those within an ion's own shell, which colour many such crystals, are missing. r²SCAN misplaces the f levels of Gd, so the transitions from or to them are unreliable.", "The remaining notes are on the crystal's structure and ground state.", "The gap in r²SCAN is typically 20 to 30% too narrow, by our tests.", "r²SCAN can choose the wrong magnetic order, or give one to a crystal that really has none."], "caution": "The crystal's structure or ground state is in some doubt; see the notes after the results.", "values": {"refractive_index_at_long_wavelengths": 2.16, "electronic_permittivity": 4.66, "refractive_index_at_589_nm": 2.2, "refractive_index_at_589_nm_by_polarisation": {"across c": 2.17, "along c": 2.26}, "birefringence_at_long_wavelengths": 0.085, "birefringence_at_589_nm": 0.093, "abbe_number": 41, "onset_of_direct_absorption_at_1_per_μm_eV": 5.1, "onset_above_band_gap_eV": 0.66, "onset_of_direct_absorption_at_10_per_μm_eV": 5.5, "direct_absorption_at_589_nm_per_μm": 0, "efficiency_of_an_ideal_solar_cell_0.5_μm_thick_by_direct_absorption_percent": 0.0}, "structure": {"cell": {"a": 7.401, "c": 5.074}, "sites": [["Gd", "4e", 0.1617, 0.6617, 0.4904], ["P", "2a", 0, 0, 0], ["P", "4e", 0.3583, 0.8583, 0.0315], ["N", "2c", 0, 0.5, 0.8312], ["N", "4e", 0.3582, 0.8582, 0.7219], ["N", "8f", 0.0822, 0.1645, 0.8156]], "relaxed_in": "r²SCAN", "starting_structure": "a guess, made by putting other elements into another crystal's structure, and relaxing or resizing it with learned potentials"}, "ground_state": {"method": "r²SCAN", "program": "dft", "energy_above_hull_meV_per_atom": 0, "magnetic_order": "antiferromagnetic", "kind_of_order_is_decided_in_this_method": false}, "notes_on_the_results": {"notes": ["Every transition is moved up by 1.27 eV, which makes the least direct gap 4.96 eV, as in HSE06. The band gap in HSE06 is 4.44 eV, and without phonons nothing is absorbed between the two.", "The transition across r²SCAN's least direct gap, at A, is weak: its Kane energy 2|p|²/m is 0.01 eV, as a mean over polarisations (0.02 across c and 0.00 along c). The first transition at that point whose mean Kane energy is 1 eV or more lies 1.54 eV higher.", "Some polarisation reaches 1 per μm at 5.01 eV, and at 5.18 eV all of them do, a spread of 0.17 eV. By axis, it is first reached at 5.18 eV across c and 5.01 eV along c.", "Up to 12 eV, the mean ε₂, smoothed by 0.1 eV, has a peak of 7.2 at 9.0 eV.", "The onsets share the error of HSE06's gap. In our tests on crystals other than halides to which it gave 4 to 6 eV, HSE06 missed 14 measured band gaps by 0.4 eV on average, nearly always too narrow, and 28 edges of absorption by as much, either way.", "The remaining notes are on the crystal's structure and ground state.", "The magnetic order is undecided, since the lowest states are too close to rank with confidence.", "The gap depends on the order: in r²SCAN and on the same k-points, another state, with a net moment of 7.0 μB per formula unit, has a gap that is 0.09 eV narrower."]}, "run_times": {"this_property": ["HSE06 single point with band energies (24 atoms, 36 k-points, bands at 5 k-points, spin-polarised): 81 s on 16 vCPUs (Intel Xeon).", "r²SCAN single point with independent-particle optics (24 atoms, 144 k-points, 36-point k-mesh for the optics, 198 bands, k·p interpolation between the k-points, spin-polarised): 86 s on 16 vCPUs (Intel Xeon).", "r²SCAN single point with independent-particle optics (24 atoms, 144 k-points, 1 k-point for the optics, 87 empty bands, spin-polarised): 50 s on 16 vCPUs (AMD EPYC).", "Together these used 58 vCPU-minutes."]}}